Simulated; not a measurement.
{"formula": "Ga2GeSe4", "space_group": "Cccm", "property": "phonon spectrum", "method": {"name": "harmonic phonons by finite displacements in r²SCAN", "program": "Our DFT code for the forces and phonopy 4.13 for the interpolation, with our own scripts for the force constants and sums", "known_error": "In our tests of r²SCAN, 11 of 136 crystals with a measured structure had an imaginary mode, and in 7 crystals whose lowest mode was at 20i to 73i cm⁻¹, VASP's lay within 9 cm⁻¹ of it."}, "notes": ["The force constants are from frozen waves at 6 distinct wavevectors, on a superlattice that is at least 12 Å across.", "The LO–TO splitting is from Born charges and ε∞ found by perturbation theory in our DFT code with r²SCAN.", "The zone's boundary is listed only where a wave doubles the cell.", "The dispersion's lines are in the reciprocal axes of the conventional cell, and run from Γ up to the wave that doubles the primitive cell. A point with * is interpolated, which is least sure for the lowest branches, and can make a real mode imaginary. At ζ = 0 the longitudinal modes have their shift for that direction.", "A negative frequency is an imaginary one.", "Wavevectors q are in the reciprocal axes of the conventional cell. After ≡ comes the shortest equivalent one.", "The remaining notes are on the crystal's structure and ground state.", "The gap in r²SCAN is typically 20 to 30% too narrow, by our tests."], "caution": "Some of these results are doubtful; see the notes after them.", "structure": {"cell": {"a": 6.282, "b": 10.39, "c": 10.378}, "sites": [["Ga", "8l", 0.002, 0.2659, 0], ["Ge", "4a", 0, 0, 0.25], ["Se", "8k", 0.25, 0.25, 0.1778], ["Se", "8l", 0.2253, 0.926, 0]], "relaxed_in": "r²SCAN", "starting_structure": "a guess, made by putting other elements into another crystal's structure, and relaxing or resizing it with learned potentials"}, "values": {"has_imaginary_modes": true, "most_imaginary_frequency_cm-1": -120, "most_imaginary_at": "Γ", "highest_frequency_cm-1": 290, "optical_frequencies_at_gamma_cm-1": [-120, -114, -101, -94, -76, 55, 59, 69, 72, 81, 82, 86, 93, 94, 95, 98, 99, 112, 113, 114, 115, 155, 156, 166, 171, 202, 203, 205, 210, 212, 213, 214, 214, 244, 246, 249, 265, 289, 290], "frequencies_at_zone_boundary_cm-1": {"q = (0, 0, 1/2)": [-120, -120, -83, -83, 21, 21, 38, 38, 55, 55, 73, 73, 85, 85, 91, 91, 94, 94, 97, 97, 113, 113, 126, 126, 156, 156, 169, 169, 202, 202, 208, 208, 212, 212, 214, 214, 247, 247, 266, 266, 288, 288], "q = (1, 0, 0) ≡ (0, 1, 0)": [-117, -68, -58, -39, 41, 50, 51, 54, 66, 70, 70, 81, 81, 84, 84, 88, 94, 96, 99, 111, 115, 115, 115, 123, 154, 155, 173, 185, 201, 203, 205, 207, 209, 214, 221, 222, 246, 265, 266, 267, 284, 289], "q = (1/2, 1/2, 1/2)": [-110, -91, -79, -68, -26, 38, 46, 56, 59, 68, 79, 80, 84, 84, 88, 89, 94, 94, 104, 104, 105, 113, 116, 118, 123, 124, 190, 192, 192, 193, 202, 211, 211, 213, 235, 239, 255, 256, 261, 272, 272, 279], "q = (1/2, 1/2, 0)": [-109, -105, -93, -47, -34, 39, 53, 54, 60, 72, 78, 80, 81, 83, 85, 86, 93, 98, 101, 103, 106, 113, 118, 119, 123, 126, 190, 191, 194, 195, 203, 209, 210, 214, 236, 240, 255, 256, 261, 268, 273, 285], "q = (1, 0, 1/2) ≡ (0, 1, 1/2)": [-95, -95, -34, -34, 47, 47, 55, 55, 63, 63, 67, 67, 80, 80, 84, 84, 94, 94, 108, 108, 115, 115, 119, 119, 155, 155, 178, 178, 202, 202, 208, 208, 210, 210, 222, 222, 258, 258, 265, 265, 288, 288]}, "dispersion_cm-1": {"(ζ, 0, 0)": {"ζ = 0": [-120, -114, -101, -94, -41, 0, 0, 0, 59, 62, 69, 72, 81, 82, 86, 93, 94, 95, 98, 99, 113, 114, 114, 115, 155, 156, 166, 171, 201, 203, 205, 212, 213, 214, 214, 225, 246, 249, 265, 276, 289, 290], "ζ = 1/2*": [-105, -89, -81, -75, -36, -8, 52, 56, 58, 60, 73, 80, 81, 84, 86, 88, 91, 97, 97, 103, 111, 115, 116, 117, 121, 128, 190, 192, 194, 197, 208, 208, 209, 210, 237, 237, 253, 257, 264, 265, 276, 284], "ζ = 1": [-117, -68, -58, -39, 41, 50, 51, 54, 66, 70, 70, 81, 81, 84, 84, 88, 94, 96, 99, 111, 115, 115, 115, 123, 154, 155, 173, 185, 201, 203, 205, 207, 209, 214, 221, 222, 246, 265, 266, 267, 284, 289]}, "(0, ζ, 0)": {"ζ = 0": [-120, -101, -94, -76, 0, 0, 0, 42, 55, 69, 72, 76, 81, 82, 86, 93, 94, 95, 98, 99, 112, 114, 115, 126, 155, 156, 166, 172, 201, 203, 205, 210, 212, 214, 214, 219, 244, 246, 264, 265, 289, 290], "ζ = 1/2*": [-106, -88, -81, -44, 12, 20, 36, 52, 54, 63, 69, 73, 77, 81, 84, 87, 93, 95, 96, 108, 116, 117, 118, 120, 155, 155, 170, 179, 203, 204, 205, 208, 209, 213, 218, 221, 246, 256, 265, 266, 286, 289], "ζ = 1": [-117, -68, -58, -39, 41, 50, 51, 54, 66, 70, 70, 81, 81, 84, 84, 88, 94, 96, 99, 111, 115, 115, 115, 123, 154, 155, 173, 185, 201, 203, 205, 207, 209, 214, 221, 222, 246, 265, 266, 267, 284, 289]}, "(0, 0, ζ)": {"ζ = 0": [-120, -114, -101, -76, 0, 0, 0, 55, 59, 69, 72, 75, 81, 82, 86, 93, 94, 95, 98, 99, 112, 113, 115, 135, 155, 156, 166, 171, 201, 203, 205, 210, 212, 213, 214, 214, 244, 249, 265, 265, 289, 290], "ζ = 1/4*": [-120, -117, -94, -76, 6, 17, 29, 45, 52, 72, 72, 74, 79, 85, 87, 93, 95, 95, 96, 98, 112, 113, 119, 133, 155, 156, 167, 170, 202, 203, 206, 210, 212, 213, 214, 214, 245, 249, 266, 266, 289, 289], "ζ = 1/3*": [-120, -118, -90, -78, 10, 22, 39, 39, 47, 69, 72, 73, 81, 87, 87, 93, 94, 95, 95, 98, 112, 113, 121, 131, 155, 156, 167, 170, 202, 203, 206, 209, 212, 213, 214, 214, 246, 248, 266, 266, 288, 289], "ζ = 1/2": [-120, -120, -83, -83, 21, 21, 38, 38, 55, 55, 73, 73, 85, 85, 91, 91, 94, 94, 97, 97, 113, 113, 126, 126, 156, 156, 169, 169, 202, 202, 208, 208, 212, 212, 214, 214, 247, 247, 266, 266, 288, 288]}}, "density_of_states": {"bin_width_cm-1": 20, "percent_of_modes": [1, 2, 8, 9, 15, 9, 5, 2, 1, 6, 12, 4, 5, 6, 4], "percent_imaginary": 11.3}, "mean_frequency_cm-1": null, "zero_point_energy_meV_per_atom": null, "vibrational_entropy_J_per_K_mol_atoms": null, "isochoric_heat_capacity_J_per_K_mol_atoms": null}, "ground_state": {"method": "r²SCAN", "program": "our DFT code", "energy_above_hull_meV_per_atom": 128, "magnetic_order": "none"}, "notes_on_the_results": {"notes": ["There are imaginary modes at 6 of the 6 wavevectors that were calculated. The lowest calculated mode is 120i cm⁻¹ at Γ. It has 86% of its kinetic energy on Ge and 12% on Se, and moves the atoms mostly along b. Ge moves furthest. So the crystal would distort at 0 K, unless zero-point motion prevents it. Heat can make such a structure stable, which harmonic phonons can't show.", "The optical frequencies at Γ are without the shift of the longitudinal modes, which takes none above the highest.", "The sums over the modes don't count as values, since they need every mode to be real. With every imaginary mode, which is 11.3% of all, taken as a real one of the same size, the sums over the zone give a mean frequency of 140 cm⁻¹, a zero-point energy of 26.1 meV per atom, and at 298 K an entropy of 39.6 and a heat capacity of 23.8 J/(K·mol of atoms). The lowest gap in the spectrum runs from 156 to 166 cm⁻¹."]}, "run_times": {"this_property": ["Our DFT code, r²SCAN single point (14 atoms, 128 k-points): 20 s on 4 vCPUs (AMD EPYC).", "Our DFT code, r²SCAN single point, 57 runs: from 22 s (14 atoms, 128 k-points) to 2.1 min (28 atoms, 64 k-points) on 16 vCPUs, summing to 48 min.", "Our DFT code, r²SCAN DFPT permittivity and Born charges with their ground state (14 atoms, 48 k-points, further k-points of its own for the field's response): 2.5 min on 16 vCPUs (Intel Xeon).", "phonopy, phonon spectrum and thermal properties from given force constants (14 atoms): 3 s on 4 vCPUs (AMD EPYC).", "phonopy, phonon density of states from given force constants (14 atoms): 2 s on 4 vCPUs (AMD EPYC).", "phonopy, phonon dispersion from given force constants (14 atoms): 2 s on 4 vCPUs (AMD EPYC).", "Together these used 13 vCPU-hours."]}}